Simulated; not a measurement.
{"formula": "Sr5Sb3Br", "space_group": "P6_3/mcm", "property": "orbital make-up of the electronic states", "method": {"name": "r²SCAN+rVV10, with Löwdin's projections of the states", "program": "our DFT code", "known_error": "In our tests on 61 crystals, our DFT code and VASP agreed within 0.05 eV on a centre and 1 point on a share nine times in ten, but another choice of orbitals often changes a share by 10 to 60% of itself, and typically moves a centre by 0.1 eV, or by 0.3 for an early metal's d and 0.7 for a metal's p."}, "notes": ["Our DFT code projects the states on free atoms' orbitals, made orthogonal by Löwdin's method, and our own script averages over energy, so counts and shares are approximate.", "A shell's centre is the mean energy of the middle 80% of its filled states, over all its element's atoms, and its marks are the means around their 10% and 90% points. Its count includes its share of the bonds, so a formally empty shell has one too.", "Energies are from the valence-band top, and states are counted down to −17 eV. A shell may have gaps between its marks, so its centre is a mean and needn't be a level. Weight in a distant band can pull a mark far out, and the centre too.", "The shares of the highest filled and the lowest empty state are means over any states that are degenerate with them. Those within 0.3 eV can differ, since a flatter band nearby can outweigh that state.", "The rest of the states lies in shells that aren't named, such as most elements' outer s, or in no orbital, as between the atoms. Most metals' empty p shells aren't projected on, so their neighbours' counts and shares take in part of that weight.", "The empty d shell of Sr is projected on for the shares, and not for the counts.", "The d shell of Sr is wide enough to take in part of the neighbours' states, so its weight in the filled states can be too high.", "These states are calculated without spin–orbit coupling, which would split Br 4p and Sb 5p.", "The remaining notes are on the crystal's structure and ground state.", "Without spin–orbit coupling, a narrow gap in r²SCAN+rVV10 of a compound of Sb, Te, Hg or Tl can be too wide as well as too narrow."], "values": {"filled_shells": {"Sb 5s": {"electrons_per_atom": 1.8, "centre_eV": -8.9, "lower_mark_eV": -9.2, "upper_mark_eV": -8.3}, "Sb 5p": {"electrons_per_atom": 4.9, "centre_eV": -2.02, "lower_mark_eV": -3.0, "upper_mark_eV": -1.2}, "Br 4p": {"electrons_per_atom": 5.7, "centre_eV": -5.73, "lower_mark_eV": -6.3, "upper_mark_eV": -4.8}}, "shares_within_0.3_eV_of_the_valence_band_top_percent": {"Sb 5p": 82, "Sr 4d": 14, "Br 4p": 1, "the rest": 3}, "shares_within_0.3_eV_of_the_conduction_band_bottom_percent": {"Sr 4d": 78, "Sb 5p": 6, "Sb 5s": 1, "the rest": 14}, "shares_of_the_highest_filled_state_percent": {"Sb 5p": 94, "Sr 4d": 3, "Br 4p": 1, "the rest": 2}, "shares_of_the_lowest_empty_state_percent": {"Sr 4d": 79, "the rest": 21}}, "structure": {"cell": {"a": 9.616, "c": 7.499}, "sites": [["Sr", "4d", "1/3", "2/3", 0], ["Sr", "6g", 0.2623, 0, 0.25], ["Sb", "6g", 0.6094, 0, 0.25], ["Br", "2b", 0, 0, 0]], "relaxed_in": "r²SCAN+rVV10", "starting_structure": "a guess, made by putting other elements into another crystal's structure, and relaxing or resizing it with learned potentials"}, "ground_state": {"method": "r²SCAN+rVV10", "program": "our DFT code", "energy_above_hull_meV_per_atom": 0, "magnetic_order": "none"}, "run_times": {"this_property": ["Our DFT code, r²SCAN+rVV10 single point with density of states, 2 runs (18 atoms, 4×4×4 k-mesh, 392-point k-mesh for the density of states): 26 to 86 s each on 16 vCPUs.", "Of these, the runs added for the analysis of the shells (methods run: r²SCAN+rVV10) used 6.9 vCPU-minutes.", "Of these, the runs added for the analysis of the band edges (methods run: r²SCAN+rVV10) used 23 vCPU-minutes.", "A calculation may also rest on runs that weren't added for it."]}}